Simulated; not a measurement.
{"series": "Pairs of Sn on a site of Si with a defect on a site of Si in silicon, at the charge +2", "what_changes": "the partner", "about": "These values are gathered from the members' own records, and the series may have further members that aren't given here. A pair of members is compared in the methods that have both. The methods disagree on it if two put it in opposite orders, each by more than any stated margin, and it's otherwise too close to tell if one is within that margin. Signs are counted likewise. A percentage is null where the mean size is within the margin. Agreement between methods doesn't show that they're right.", "quantities": [{"quantity": "the relaxation volume with the Fermi level tied to the conduction band's edge, in Å³", "methods_and_checks": ["Plane-wave PAW DFT, from supercells' stresses, with each method on its own lattice. Against measurements, and as a share of their mean size, HSE06 missed the volumes of 12 dopants in Si, Ge, GaAs and diamond by 20% on average, the pressure shifts of 16 levels in Si, Ge, GaAs and InP by 19%, and the traceless dipoles of 6 defects in Si and diamond by 26%, with every clear sign right. Most of those levels' shifts are largely the band's own. No other host was checked, and so no oxide or nitride."], "members": [{"member": "S on a site of Si", "HSE06": 5.6, "DD-r²SCAN": 6.0, "r²SCAN": 6.1}, {"member": "Se on a site of Si", "HSE06": 11.1, "DD-r²SCAN": 11.4, "r²SCAN": 11.6}, {"member": "Te on a site of Si", "HSE06": 19.0, "DD-r²SCAN": 19.4, "r²SCAN": 19.7}], "agreement": {"margin": 0.7, "all methods": {"on_each_member's_sign": {"agree": 3, "disagree": 0}, "on_each_pair's_order": {"agree": 3, "disagree": 0}}, "DD-r²SCAN against HSE06": {"on_each_member's_sign": {"agree": 3, "disagree": 0}, "on_each_pair's_order": {"agree": 3, "disagree": 0}, "mean_difference": 0.367, "mean_absolute_difference_as_percent_of_the_mean_size": 3.1, "mean_absolute_difference_in_changes_between_members_as_percent_of_their_mean_size": 0.7}, "r²SCAN against HSE06": {"on_each_member's_sign": {"agree": 3, "disagree": 0}, "on_each_pair's_order": {"agree": 3, "disagree": 0}, "mean_difference": 0.567, "mean_absolute_difference_as_percent_of_the_mean_size": 4.8, "mean_absolute_difference_in_changes_between_members_as_percent_of_their_mean_size": 1.5}}}]}